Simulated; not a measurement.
{"formula": "Ca5Al2Ge2N8", "space_group": "Pbcn", "property": "band gap", "method": {"name": "HSE06, without phonons or spin–orbit coupling, but for the values that name the coupling", "program": "dft", "known_error": "In our tests on 150 semiconductors to which it gave 1 to 4 eV, HSE06 missed the measured gap by 0.3 eV on average, and was up to about 1 eV too narrow in ionic ones."}, "structure": {"cell": {"a": 9.317, "b": 6.212, "c": 15.8}, "sites": [["Ca", "4c", 0, 0.121, 0.25], ["Ca", "8d", 0.1417, 0.1305, 0.5762], ["Ca", "8d", 0.2, 0.1778, 0.8958], ["Al", "8d", 0.1458, 0.4114, 0.7373], ["Ge", "8d", 0.0022, 0.3986, 0.426], ["N", "8d", 0.0185, 0.4133, 0.8359], ["N", "8d", 0.0486, 0.1218, 0.4047], ["N", "8d", 0.1493, 0.4912, 0.0046], ["N", "8d", 0.2315, 0.1433, 0.7321]], "relaxed_in": "r²SCAN", "starting_structure": "a guess, made by putting other elements into another crystal's structure, and relaxing or resizing it with learned potentials"}, "values": {"band_gap_eV": 3.57, "gap_type": "direct", "valence_top_at": "Γ", "conduction_bottom_at": "Γ", "least_direct_gap_eV": 3.57, "band_gap_with_spin_orbit_eV": 3.57}, "ground_state": {"method": "r²SCAN", "program": "dft", "energy_above_hull_meV_per_atom": 0, "band_gap_eV": 2.94, "magnetic_order": "none"}, "notes_on_the_results": {"notes": ["Spin–orbit coupling doesn't change the gap in r²SCAN on this structure, and so is taken not to change HSE06's."]}, "run_times": {"this_property": ["HSE06 single point with band energies (68 atoms, 8 k-points, bands at 2 k-points): 53 s on 32 vCPUs (Intel Xeon).", "r²SCAN+SOC single point with band energies (68 atoms, 12 k-points, with a search for the band edges over many further k-points): 3.1 min on 16 vCPUs (Intel Xeon).", "Together these used 77 vCPU-minutes.", "Of these, the runs added for a study of the band edges with spin–orbit coupling (methods run: r²SCAN+SOC) used 49 vCPU-minutes.", "A calculation may also rest on runs that weren't added for it."]}}